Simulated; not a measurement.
{"title": "Diffusion of Ga through TaB₂, as an interstitial", "series": ["Ga in conducting borides, oxides and phosphides, between the sites", "Guests in TaB₂, between the sites"], "method": "Plane-wave PAW DFT in our DFT code, in a neutral periodic cell of the ideal crystal, of fixed size, at 0 K, with no zero-point energy or spin–orbit coupling. The learned potential PET-OMat-S 1.0 proposed starting structures, and gives none of the values. r²SCAN relaxed them with quicker settings: a 2×2×2 k-mesh, a smearing of 0.2 eV, coarser grids, larger cores for a host's late metals, and plane waves that fade out around 390 eV. r²SCAN's energies are single points at those structures, on a 6×6×5 mesh (interpolated from a coarser one) with that cutoff at 390 eV and a search for lower electronic and magnetic states, and are extrapolated from a smearing of 0.1 eV to none. PBEsol, RPBE and optB86b-vdW gave single points on the coarse mesh, with spin only where r²SCAN has moments and with those structures stretched to each one's own lattice, and take r²SCAN's correction for the mesh. Tantalum has 13 valence electrons.", "search": "The potential found 19 forms and tried 147 paths between them. r²SCAN then made 29 relaxations, screened the saddles that could matter by single points, and made 23 climbing-image elastic bands, from bent starts. No saddle's vibrations were calculated. The search lets the guest push out a host atom that stays near, but adds no other defect to the ideal crystal. This is diffusion through the perfect lattice, while in a real film grain boundaries are often much faster.", "definitions": "The migration barrier is the highest saddle of the lowest path found on which the guest can travel without end, over the defect's lowest form. The highest saddle over the guest's own element is the solution energy plus the barrier. The guest comes from orthorhombic (α) Ga. A relaxation volume is by how much the defect would swell the crystal at a fixed shape (which the bulk modulus also assumes), and directions are on the conventional cell's three axes.", "known_errors": "Interstitials' barriers in compounds haven't been checked against measurements. In tests, a final mesh 1.6 times as dense moved 9 barriers by 0.01 eV on average (0.4% of their size, and 0.03 eV at most), and 21 vacancies' formation energies by 0.03 eV on average (1.4% of their size, and 0.13 eV at most). Cells of twice the size moved 14 barriers by 0.09 eV on average (3.0% of their size, and 0.39 eV at most), and 12 vacancies' formation energies by 0.07 eV on average (2.3% of their size, and 0.29 eV at most). VASP in our DFT code's place moved 7 barriers by 0.01 eV on average (0.3% of their size, and 0.02 eV at most), and 4 vacancies' formation energies by 0.01 eV on average (0.3% of their size, and 0.02 eV at most). The search can miss a lower path or form. Of 53 routes that a test searched again, twice as hard and with other potentials, 4 ended with a saddle or a resting form over 0.1 eV lower, and 2 with one that much higher, by up to 23% of the barrier. ", "host": {"name": "TaB₂", "structure": "AlB₂ type", "space_group": "P6/mmm (191)", "r²SCAN lattice constants, Å": [3.09, 3.09, 3.304], "r²SCAN bulk modulus, GPa": 315, "supercell": "192 sites, at least 12.36 Å from their images", "formation energy, eV per atom": {"r²SCAN": -0.68, "PBEsol": -0.71, "RPBE": -0.63, "optB86b-vdW": -0.66}, "r²SCAN mean Bader charges, e": {"Ta": 1.53, "B": -0.76}}, "values": {"migration barrier, eV": {"r²SCAN": 2.93, "PBEsol": 2.79, "RPBE": 2.74, "optB86b-vdW": 2.8}, "solution energy, eV": {"r²SCAN": 8.48, "PBEsol": 8.61, "RPBE": 8.29, "optB86b-vdW": 8.37}, "highest saddle over the guest's own element, eV": {"r²SCAN": 11.41, "PBEsol": 11.4, "RPBE": 11.03, "optB86b-vdW": 11.16}, "directions": "That barrier is for travel within the (0 0 1) plane or any equivalent.", "migration barrier in all three dimensions (an upper bound), eV": {"r²SCAN": 4.29, "PBEsol": 3.98, "RPBE": 4.08, "optB86b-vdW": 3.98}, "with the guest never resting on a host atom's site": {"lowest such form over the lowest of all, eV": {"r²SCAN": 3.93, "PBEsol": 3.74, "RPBE": 3.8, "optB86b-vdW": 3.73}, "migration barrier from that form, eV": {"r²SCAN": 0.37, "PBEsol": 0.32, "RPBE": 0.3, "optB86b-vdW": 0.3}}, "agreement": "r²SCAN, PBEsol, RPBE and optB86b-vdW put the migration barrier from 2.74 to 2.93 eV, a spread of 6% of r²SCAN's value."}, "rates": {"about": "Each is log₁₀ of a rate in s⁻¹, as ν exp(−E/kT) with that functional's energy. ν is 14 THz, the frequency in a sine-shaped well of the limiting hop's r²SCAN height, length and mass. That leaves out the entropy and the number of equivalent hops, which can add two or more decades, and an error of 0.1 eV is 0.75 decades at 400 °C.", "one interstitial's passages over the highest saddle": {"100 °C": {"r²SCAN": -26.5, "PBEsol": -24.5, "RPBE": -23.9, "optB86b-vdW": -24.7}, "400 °C": {"r²SCAN": -8.8, "PBEsol": -7.7, "RPBE": -7.4, "optB86b-vdW": -7.8}, "800 °C": {"r²SCAN": -0.6, "PBEsol": 0.0, "RPBE": 0.3, "optB86b-vdW": -0.0}}}, "the lowest form, in r²SCAN": {"form": "The guest is on a site of B, 0.06 Å from its centre. Empty or shared site: B (1.7 Å from the guest). An atom of B (2.0 Å from the guest) lies off the sites, 1.56 Å from an atom of B. An atom of B (2.0 Å from the guest) lies off the sites, 1.56 Å from an atom of B.", "guest's nearest atoms' distances, Å": {"B": [1.98, 1.98, 2.02, 2.02]}, "guest's moment, μB": 0.0, "relaxation volume, Å³": 22.6, "atoms around the guest (x y z from it, Å)": "B -1.69 1.03 0.00; B 1.69 1.03 0.00; B 0.00 -1.86 -0.78; B 0.00 -1.86 0.78; Ta 0.00 1.94 -1.75; Ta 0.00 1.94 1.75; Ta -1.63 -0.83 -1.90; Ta -1.63 -0.83 1.90; Ta 1.63 -0.83 1.90; Ta 1.63 -0.83 -1.90; B -1.42 -2.56 0.00; B 1.42 -2.56 0.00; B 3.10 0.05 0.00; B -3.10 0.05 0.00; B 1.56 2.75 0.00; B -1.56 2.75 0.00; B 0.00 0.08 -3.35; B 0.00 0.08 3.35; B -3.02 -1.71 0.00; B 3.02 -1.71 0.00"}, "the highest saddle, in r²SCAN": {"on a hop in which": "an atom of B moves 2.24 Å", "guest's nearest atoms' distances, Å": {"B": [2.03, 2.07, 2.09, 2.18], "Ta": [2.5, 2.51, 2.61, 2.61]}, "guest's moment, μB": 0.0, "relaxation volume, Å³": 25.5, "atoms around the guest (x y z from it, Å)": "B 1.25 0.68 1.45; B -1.87 0.89 -0.04; B -0.17 -2.08 -0.05; B -0.01 0.05 2.18; Ta 1.42 -1.09 -1.75; Ta -0.22 1.78 -1.75; Ta 1.52 -1.43 1.56; Ta -0.34 2.09 1.52; Ta -1.78 -1.03 -1.69; Ta -1.83 -1.09 1.63; B 2.90 -0.14 -0.02; B 1.34 2.64 -0.08; B -1.81 2.65 -0.10; B 1.38 -2.91 -0.10; B -3.30 -0.10 -0.01; B -0.20 -0.12 -3.30; B -1.74 -2.83 -0.02"}, "path": {"about": "Energies here are r²SCAN's with the quicker settings, over form A, which is the lowest with the final ones. These hops can be repeated without end, and each round advances the guest by 1.55 Å along [1 0 0] on average.", "forms": {"A": {"energy, eV": 0.0, "form": "The guest is on a site of B, 0.06 Å from its centre. Empty or shared site: B (1.7 Å from the guest). An atom of B (2.0 Å from the guest) lies off the sites, 1.56 Å from an atom of B. An atom of B (2.0 Å from the guest) lies off the sites, 1.56 Å from an atom of B."}, "B": {"energy, eV": 0.74, "form": "The guest is on a site of B, 0.13 Å from its centre. An atom of B (2.1 Å from the guest) lies off the sites, 1.58 Å from an atom of B."}, "C": {"energy, eV": 2.63, "form": "The guest is on a site of B, 0.35 Å from its centre. Empty or shared site: B (1.4 Å from the guest). An atom of B (2.1 Å from the guest) lies off the sites, 1.62 Å from an atom of B. An atom of B (2.5 Å from the guest) lies off the sites, 1.62 Å from an atom of B."}}, "hops": [{"from": "A", "to": "B", "in which": "an atom of B moves 2.63 Å", "top, eV": 1.25}, {"from": "B", "to": "C", "in which": "an atom of B moves 2.24 Å", "top, eV": 2.84}, {"from": "C", "to": "C", "in which": "the guest moves 1.11 Å", "top, eV": 2.82}, {"from": "C", "to": "B", "in which": "an atom of B moves 2.24 Å", "top, eV": 2.84}, {"from": "B", "to": "A", "in which": "an atom of B moves 2.63 Å", "top, eV": 1.25}]}, "notes_on_the_results": {"doubts": ["In r²SCAN this ideal crystal would gain by forming vacancies at any chemical potentials, so a real one probably differs from it, and nothing is given for an equilibrium."]}, "run_times": ["r²SCAN relaxation of the perfect supercell, in our DFT code (192 atoms): 106 s on 16 vCPUs (AMD EPYC).", "r²SCAN single points at the full cutoff, on the fine mesh with a search for lower electronic states, and on the coarse mesh, in our DFT code (192 atoms): 793 s on 16 vCPUs (AMD EPYC).", "single points in PBEsol, RPBE, optB86b-vdW, in our DFT code (192 atoms): 202 s on 8 vCPUs (AMD EPYC).", "relaxations of a reference crystal or molecule in each functional, in our DFT code, 8 runs (1 to 36 atoms): 5 to 217 s each on 8 vCPUs (AMD EPYC, Intel Xeon).", "a search for forms and paths with the learned potential PET-OMat-S 1.0, which only proposes structures (193 atoms): 5,534 s on 8 vCPUs (Intel Xeon).", "a stretch of the search for the lowest path, which is many r²SCAN relaxations and elastic bands, in our DFT code (193 atoms): 913 s on one H100.", "r²SCAN single points at the full cutoff, on the fine mesh with a search for lower electronic states, and on the coarse mesh, in our DFT code, 7 runs (193 atoms): 31 to 41 s each on one H100.", "single points in PBEsol, RPBE, optB86b-vdW, in our DFT code (193 atoms): 38 s on one H100."]}